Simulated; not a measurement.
{"interface": "coincidence interface of RuAl(110) with Si-terminated 3C-SiC(111)", "series": ["Clean interfaces of RuAl(110) with liners and caps", "Clean interfaces of conductors with Si-terminated 3C-SiC(111)"], "method": "Plane-wave PAW r²SCAN in our DFT code, at 0 K, with a smooth cutoff centred on 450 eV. The cell is a superlattice of 316 atoms and 164 Å², with no vacuum. The wire, RuAl, has its own lattice, and its partner is strained to fit. The atoms and the period were relaxed with 2×2 k-points in the plane and 0.25 eV of Gaussian smearing. The works are from single points with 4×3 k-points and 0.2 eV, extrapolated to no smearing, each with a search for lower electronic states, magnetic ones included. The superlattice's k-points are staggered along z on purpose, for which our DFT code can warn of an asymmetric mesh. A parted cell has 13 Å of vacuum and a dipole correction, and was shaken and relaxed, with the atoms at the superlattice's second interface held. No reconstruction of a bare face was searched for. r²SCAN+rVV10, PBEsol and RPBE are single points on those structures, scaled to their own volumes of RuAl.", "search": "The learned potentials PET-MAD-XS and PET-MAD proposed forms of a slab, in three independent searches. They made 96 relaxations and 160 short anneals, over translations of one crystal and over the number of RuAl formula units at the interface. DFT's low forms then had 4 anneals of 20 ps on another learned potential. The orientation and the partner's termination were chosen, and not searched. The interface was kept sharp, so mixing and reaction weren't tried. The wire's termination was chosen too, and it kept its formula, though a real interface may be richer in one of its elements. r²SCAN relaxed 7 of the forms. The lowest (on the finer mesh, where several were close), or a more symmetric one within 0.03 eV of it, was closed into the superlattice, whose second interface is as cut. That was relaxed again when shaken. Nothing there was over 0.05 eV lower.", "known_errors": "On the same structures of nine interfaces with small repeats and no magnetic metal, two of them with compound wires, VASP's r²SCAN (with rVV10 for one), on other k-points, gave works of separation within 0.05 J/m², and within 1.4%, of our DFT code's. In 12 interfaces with elemental wires that were drawn at random, and in five on SiO2, further anneals of twice the length, from another seed, found no form over 0.05 eV lower. No conductor's thickness was tested. A real liner is often amorphous, off its formula, oxidised or mixed with the wire, and a small cell has no widely spaced misfit dislocations.", "lab_check": "This sort missed its lab check, of works of adhesion. Differences between pairs were off by 1.35 J/m², or 143% of their measured size. Ours was the weakest of the one to three interfaces that we calculated for a pair. Those are at 0 K, and their bare faces can be far more reactive than real ones, while most measurements were made hot.", "doubts": ["Some of these results are doubtful; see the notes after them."], "works": {"about": "The work of adhesion parts the two materials, and leaves a perfect face of RuAl. It's also the work of separation. The last work parts the wire itself, and leaves its 26 nearest atoms in the cell on the partner, in the nearest minimum.", "work_of_adhesion_J_m2": {"r²SCAN": 3.78, "r²SCAN+rVV10": 4.27, "PBEsol": 4.19, "RPBE": 3.31}, "work_of_parting_within_the_wire_J_m2": {"r²SCAN": 4.19, "r²SCAN+rVV10": 4.72, "PBEsol": 4.37, "RPBE": 3.53}, "weaker_cut_by_the_works_of_separation_and_of_parting": {"between the materials": ["r²SCAN", "r²SCAN+rVV10", "PBEsol", "RPBE"]}}, "r²SCAN": {"surface_cells_of_wire_and_partner": [13, 20], "angle_between_their_shortest_lattice_vectors_deg": 16.1, "wire_strain_percent": 0, "partner_principal_strains_percent": [0.8, -1.3], "wire_thickness_A": 12.6, "partner_thickness_A": 10.4, "wire_atoms_in_a_full_layer": 26, "wire_atoms_added_at_the_interface": 0, "wires_outer_layers": [{"atoms": 26, "spacing_from_the_partners_first_layer_A": 2.27}], "pairs_across_the_interface": {"Al-C": {"shortest_A": 3.01}, "Al-Si": {"shortest_A": 2.57, "within_2.78_A": {"pairs_per_nm2": 5.5, "mean_A": 2.66}}, "Ru-C": {"shortest_A": 2.39, "within_2.66_A": {"pairs_per_nm2": 2.4, "mean_A": 2.45}}, "Ru-Si": {"shortest_A": 2.36, "within_3.08_A": {"pairs_per_nm2": 14.7, "mean_A": 2.55}}}, "layers": {"the wire's first layer": {"Al": {"atoms": 13, "bader_charge_e": 1.96, "range_of_heights_A": 0.18}, "Ru": {"atoms": 13, "bader_charge_e": -1.73, "range_of_heights_A": 0.6}}, "the partner's first layer": {"Si": {"atoms": 20, "bader_charge_e": 2.14, "range_of_heights_A": 0.17}}, "the wire's middle": {"Al": {"atoms": 26, "bader_charge_e": 2.12}, "Ru": {"atoms": 26, "bader_charge_e": -2.15}}, "the partner's middle": {"C": {"atoms": 40, "bader_charge_e": -2.88}, "Si": {"atoms": 40, "bader_charge_e": 2.89}}}, "work_functions_of_the_bare_faces_eV": {"wire": 4.77}, "sum_of_the_sizes_of_the_atoms_moments_muB": {"joined": 0.0, "parted between the materials": 24.6, "parted within the wire": 12.3}, "with_more_or_fewer_of_the_wires_atoms": {"about": "These are on the relaxations' mesh, with atoms taken from or given to bulk RuAl. The search's slabs have only about 8 Å of the wire, with a free face, and could slide and rebuild.", "lowest_slab_found_by_atoms_added_eV": {"-2": 2.03, "0": 0.0, "+2": 4.89}}}, "structure": {"about": "The superlattice's repeat, relaxed in r²SCAN, in Å. The interface is at z = 11.49, with the wire below it, and x is the wire's [001].", "cell": [[8.948, -8.436, 0.0], [5.965, 12.655, 0.0], [-0.541, -0.177, 22.971]], "atoms": ["Ru 6.015 6.401 1.821", "Al 7.545 0.035 1.830", "Ru 6.029 10.541 1.835", "Ru 9.034 2.135 1.836", "Al 10.526 0.016 1.838", "Al 10.494 4.240 1.851", "Ru 9.036 6.348 1.854", "Ru 6.046 2.135 1.859", "Al 7.540 4.248 1.860", "Ru 11.981 2.157 1.863", "Al 7.500 -4.189 1.864", "Ru 6.016 -2.050 1.889", "Al 13.517 4.222 1.889", "Ru 3.043 2.161 1.891", "Ru 3.055 -2.084 1.897", "Al 1.555 0.017 1.900", "Ru 3.048 6.326 1.904", "Al 4.582 4.241 1.905", "Al 4.594 -4.191 1.906", "Ru 12.020 6.318 1.906", "Ru 9.011 -6.325 1.910", "Al 4.512 0.049 1.911", "Ru 8.997 -2.083 1.931", "Al 4.461 8.474 1.954", "Al 10.439 -4.199 1.986", "Al 7.564 8.468 1.989", "Ru 9.019 4.242 3.959", "Ru 9.026 0.033 3.960", "Ru 6.041 0.036 3.967", "Ru 6.038 4.258 3.975", "Al 7.504 6.357 3.980", "Al 7.533 2.144 3.984", "Ru 12.006 4.234 3.987", "Ru 6.052 -4.202 3.990", "Ru 0.070 0.009 3.995", "Ru 9.036 8.457 3.996", "Al 7.509 10.558 3.997", "Al 4.535 2.143 3.997", "Ru 3.037 0.022 3.998", "Ru 6.013 8.460 4.001", "Al 13.488 2.128 4.003", "Ru 11.971 0.024 4.005", "Al 10.518 2.140 4.005", "Al 10.510 6.345 4.005", "Al 4.543 -2.083 4.011", "Al 4.545 6.357 4.014", "Al 7.517 -2.078 4.014", "Ru 3.053 4.250 4.018", "Ru 8.992 -4.202 4.023", "Al 7.546 -6.321 4.034", "Al 1.555 2.135 4.037", "Al 10.508 -2.090 4.039", "Al 7.528 0.032 6.052", "Al 4.544 0.027 6.053", "Al 7.513 8.459 6.065", "Al 10.516 4.232 6.068", "Al 7.522 4.245 6.074", "Al 4.546 -4.198 6.074", "Ru 8.995 6.348 6.084", "Ru 6.018 2.143 6.090", "Ru 9.028 2.127 6.098", "Ru 3.028 -2.078 6.104", "Al 4.542 4.256 6.104", "Al 1.542 0.031 6.106", "Ru 6.049 -2.083 6.106", "Ru 12.013 6.329 6.108", "Al 7.536 -4.205 6.112", "Al 10.509 0.023 6.112", "Al 13.498 4.232 6.113", "Al 4.532 8.462 6.115", "Al 10.504 -4.187 6.118", "Ru 6.023 6.367 6.143", "Ru 3.052 2.149 6.145", "Ru 9.011 -2.088 6.146", "Ru 6.028 10.562 6.147", "Ru 3.055 6.368 6.154", "Ru 12.018 2.127 6.154", "Ru 9.025 -6.306 6.167", "Al 10.478 6.346 8.103", "Al 7.509 2.135 8.123", "Ru 6.023 0.022 8.136", "Al 4.559 -2.092 8.150", "Ru 9.048 4.220 8.152", "Ru 8.985 8.482 8.153", "Ru 6.037 -4.212 8.166", "Ru 3.074 0.030 8.168", "Ru 8.982 -0.020 8.193", "Ru 6.038 4.273 8.200", "Ru 6.051 8.486 8.232", "Al 10.521 2.089 8.234", "Al 4.534 2.176 8.238", "Al 7.546 6.354 8.239", "Ru 11.986 4.196 8.241", "Al 7.519 -6.326 8.245", "Ru 0.062 -0.004 8.246", "Ru 3.042 4.311 8.248", "Ru 9.018 -4.164 8.256", "Ru 12.014 0.030 8.274", "Al 7.498 -2.108 8.275", "Al 1.594 2.153 8.280", "Al 7.517 10.599 8.285", "Al 10.497 -2.075 8.293", "Al 4.558 6.372 8.319", "Al 13.499 2.128 8.341", "Al 4.509 -4.191 10.100", "Al 10.403 0.014 10.158", "Al 7.400 0.007 10.180", "Al 1.672 0.102 10.187", "Al 7.636 4.273 10.187", "Al 4.609 0.142 10.195", "Al 7.477 -4.285 10.196", "Al 7.563 8.489 10.205", "Al 4.662 8.431 10.226", "Al 4.527 4.301 10.234", "Ru 8.928 2.104 10.254", "Al 13.427 4.267 10.258", "Al 10.469 4.082 10.277", "Al 10.491 -4.214 10.285", "Ru 6.095 2.173 10.296", "Ru 9.194 6.313 10.324", "Ru 11.907 6.319 10.338", "Ru 3.106 -2.077 10.349", "Ru 9.035 -6.325 10.368", "Ru 5.865 -2.080 10.374", "Ru 3.109 2.169 10.456", "Ru 6.148 6.303 10.533", "Ru 2.951 6.436 10.646", "Ru 6.097 10.764 10.782", "Ru 8.833 -2.076 10.826", "Ru 12.022 1.919 10.853", "Si 4.514 6.623 12.530", "Si 2.176 -2.169 12.555", "Si 8.841 2.562 12.574", "Si 5.163 -1.291 12.578", "Si 9.551 -5.553 12.586", "Si 6.618 -6.321 12.600", "Si 10.408 -2.612 12.608", "Si 7.298 7.463 12.612", "Si 2.915 0.920 12.617", "Si 9.558 5.543 12.621", "Si -0.095 0.021 12.623", "Si 5.871 1.678 12.625", "Si 3.595 3.633 12.636", "Si 11.060 0.436 12.649", "Si 7.326 -3.363 12.654", "Si 6.578 4.697 12.654", "Si 5.102 9.650 12.666", "Si 4.345 -4.281 12.667", "Si 8.126 -0.411 12.676", "Si 11.791 3.442 12.703", "C 11.635 -1.291 13.132", "C 6.388 10.934 13.173", "C 3.402 -0.847 13.194", "C 8.631 -2.134 13.202", "C 12.325 1.697 13.214", "C 8.565 8.790 13.248", "C 7.119 2.967 13.268", "C 1.872 4.141 13.275", "C 5.597 -2.992 13.284", "C 6.389 -0.024 13.285", "C 7.843 -5.060 13.286", "C 9.357 0.848 13.288", "C 10.070 3.829 13.289", "C 13.091 4.639 13.289", "C 5.594 7.977 13.298", "C 1.161 1.227 13.307", "C 4.835 4.959 13.308", "C 10.850 6.726 13.341", "C 7.852 5.866 13.383", "C 4.181 2.045 13.405", "Si 11.615 -1.323 15.104", "Si 3.394 -0.876 15.122", "Si 6.374 10.922 15.132", "Si 8.595 8.807 15.149", "Si 8.627 -2.153 15.153", "Si 1.890 4.158 15.161", "Si 12.316 1.668 15.161", "Si 7.116 2.939 15.166", "Si 9.353 0.824 15.167", "Si 5.611 7.969 15.167", "Si 6.379 -0.030 15.168", "Si 7.853 -5.081 15.172", "Si 10.085 3.799 15.175", "Si 1.152 1.229 15.176", "Si 13.085 4.624 15.177", "Si 4.869 4.994 15.177", "Si 5.621 -2.992 15.179", "Si 10.852 6.724 15.207", "Si 7.860 5.873 15.218", "Si 4.152 2.061 15.230", "C 9.877 -0.889 15.734", "C 3.871 8.402 15.749", "C 13.585 2.909 15.760", "C 1.649 -0.478 15.761", "C 3.878 -2.570 15.768", "C 3.133 5.436 15.768", "C 6.862 9.234 15.771", "C 6.891 -1.733 15.775", "C 10.600 2.091 15.783", "C 9.115 -3.837 15.793", "C 7.628 1.234 15.793", "C 8.365 -6.778 15.798", "C 6.110 6.280 15.801", "C 2.401 2.479 15.814", "C 4.645 0.356 15.818", "C 9.112 7.138 15.820", "C 11.356 5.024 15.821", "C 6.135 -4.669 15.829", "C 5.396 3.327 15.830", "C 8.366 4.183 15.832", "Si 9.872 -0.899 17.651", "Si 3.880 8.388 17.658", "Si 3.145 5.429 17.665", "Si 1.654 -0.474 17.665", "Si 3.884 -2.576 17.671", "Si 6.870 9.223 17.675", "Si 13.585 2.897 17.679", "Si 7.628 1.227 17.682", "Si 10.603 2.069 17.683", "Si 6.129 6.275 17.683", "Si 6.889 -1.741 17.686", "Si 8.369 -6.780 17.686", "Si 9.117 7.141 17.694", "Si 5.394 3.332 17.696", "Si 2.409 2.480 17.696", "Si 9.123 -3.847 17.698", "Si 4.644 0.362 17.704", "Si 11.355 5.022 17.705", "Si 8.370 4.185 17.709", "Si 6.136 -4.668 17.711", "C 4.390 6.694 18.271", "C 11.099 0.371 18.276", "C 8.144 -0.477 18.286", "C 5.135 9.640 18.288", "C -0.090 -0.047 18.290", "C 2.140 -2.161 18.291", "C 3.660 3.747 18.292", "C 10.365 -2.578 18.301", "C 4.398 -4.254 18.302", "C 7.381 7.529 18.312", "C 2.898 0.775 18.313", "C 5.906 1.636 18.314", "C 5.147 -1.334 18.319", "C 8.877 2.487 18.321", "C 9.628 -5.549 18.322", "C 6.638 -6.375 18.323", "C 6.638 4.589 18.324", "C 9.629 5.450 18.327", "C 11.851 3.320 18.335", "C 7.404 -3.414 18.340", "Si 4.410 6.715 20.154", "Si 11.099 0.328 20.176", "Si -0.074 -0.059 20.176", "Si 2.133 -2.159 20.186", "Si 8.134 -0.456 20.187", "Si 4.384 -4.241 20.198", "Si 3.665 3.753 20.199", "Si 10.402 -2.600 20.200", "Si 5.138 9.604 20.202", "Si 6.625 -6.359 20.204", "Si 8.865 2.468 20.206", "Si 5.888 1.635 20.207", "Si 9.640 5.472 20.211", "Si 6.620 4.598 20.213", "Si 2.935 0.763 20.225", "Si 7.381 7.546 20.230", "Si 5.142 -1.353 20.230", "Si 9.648 -5.542 20.234", "Si 11.870 3.260 20.249", "Si 7.399 -3.440 20.253", "C 4.172 2.050 20.755", "C 6.401 -0.063 20.769", "C 8.615 8.820 20.774", "C 1.953 4.151 20.777", "C 5.656 7.931 20.790", "C 11.636 -1.338 20.793", "C 4.903 5.027 20.804", "C 7.911 -5.151 20.807", "C 12.361 1.543 20.818", "C 6.335 10.911 20.828", "C 9.385 0.804 20.829", "C 3.398 -0.953 20.834", "C 7.903 5.807 20.839", "C 5.672 -3.039 20.842", "C 10.102 3.761 20.858", "C 10.874 6.751 20.858", "C 7.146 2.906 20.882", "C 1.184 1.150 20.883", "C 13.063 4.590 20.894", "C 8.679 -2.138 20.936", "Ru 8.542 4.112 22.499", "Ru -0.463 -0.214 22.608", "Ru 11.426 4.067 22.619", "Ru 8.526 -0.257 22.636", "Ru 5.545 -0.123 22.678", "Ru 11.588 -0.192 22.695", "Ru 5.433 -4.341 22.699", "Al 3.906 6.069 22.734", "Ru 5.475 4.141 22.740", "Ru 8.436 -4.400 22.744", "Ru 2.563 -0.134 22.760", "Al 7.067 6.163 22.787", "Al 6.970 10.379 22.790", "Al 9.946 1.856 22.795", "Al 3.977 -2.221 22.801", "Al 4.005 2.004 22.808", "Al 12.890 1.962 22.817", "Ru 8.475 8.359 22.818", "Al 7.030 1.981 22.832", "Al 10.063 6.238 22.853", "Al 6.939 -2.292 22.857", "Ru 2.339 4.069 22.872", "Al 0.991 1.915 22.874", "Ru 5.532 8.171 22.886", "Al 7.029 -6.482 22.891", "Al 9.923 -2.254 22.894"]}, "notes_on_the_results": {"doubts": ["For the parted cell our DFT code warned of changed_order (in r²SCAN, r²SCAN+rVV10, PBEsol and RPBE) and unconfirmed_state (in PBEsol and RPBE).", "For the cell that is parted in the wire our DFT code warned of lost_moment (in PBEsol) and unconfirmed_state (in PBEsol)."]}, "run_times": ["search for the interface's forms with the learned potentials PET-MAD-XS and PET-MAD, 3 runs (264 atoms): 1,394 to 2,067 s each on 16 vCPUs (AMD EPYC, Intel Xeon).", "r²SCAN relaxation of a bulk crystal, in our DFT code, 2 runs (2 to 8 atoms): 6 to 9 s each on 8 vCPUs (AMD EPYC).", "r²SCAN relaxation, in our DFT code, 14 runs (262 to 316 atoms): 9 to 81 s each on one H200.", "anneals by molecular dynamics, and relaxations with a learned potential, and not DFT (264 atoms): 448 s on one shared H100.", "search for the second interface's translation with the learned potential PET-MAD (316 atoms): 245 s on 8 vCPUs (AMD EPYC).", "r²SCAN single point, in our DFT code, 5 runs (316 atoms): 74 to 284 s each on one H200.", "r²SCAN+rVV10 relaxation of a bulk crystal, in our DFT code (2 atoms): 8 s on 8 vCPUs (AMD EPYC).", "r²SCAN+rVV10 single point, in our DFT code, 3 runs (316 atoms): 70 to 232 s each on one H200.", "PBEsol relaxation of a bulk crystal, in our DFT code (2 atoms): 7 s on 8 vCPUs (AMD EPYC).", "PBEsol single point, in our DFT code, 3 runs (316 atoms): 32 to 133 s each on one H200.", "RPBE relaxation of a bulk crystal, in our DFT code (2 atoms): 7 s on 8 vCPUs (AMD EPYC).", "RPBE single point, in our DFT code, 3 runs (316 atoms): 28 to 138 s each on one H200."]}